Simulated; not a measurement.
{"material": "P6₃/mmc Ti₂AlN(0001) on Pm-3m CsAu(110)", "family": "metals on semiconductors and insulators", "design": {"substrate": "CsAu", "film": "Ti2AlN", "fit": 1}, "method": "One abrupt interface between two stoichiometric slabs in vacuum, at 0 K, with the film strained to the substrate. Indices are on the axes of each space group's standard setting. Each crystal was relaxed beforehand in r²SCAN+rVV10 in VASP. The learned potential PET-MAD ranked its faces and endings, and with D3 chose the arrangement, and but for magnetic metals and some other magnets set the film's thinning and inner displacements and each slab's far face, which DFT holds as they are. r²SCAN+rVV10 in our DFT code (PAW, 480 eV, dipole correction) relaxed up to 6 Å on each side of the interface, and the same atoms of each slab alone, for up to three pairs of endings. The values are those of the pair with the highest work of separation less the cost of its two cuts, which is the potential's less what the bare slabs gain in DFT. Band edges are those of the unstrained bulk crystals in HSE06, plus any spin–orbit shift from r²SCAN in VASP, lined up by the atoms' potentials in each slab's middle, and followed to the interface along any field there.", "check_against_measurements": {"summary": "The barriers were compared with published measurements on 249 pairs, whatever face was measured and with a pair's two barriers related by its measured gap, and were 0.45 eV off for electrons and 0.53 for holes (root mean square), with the largest misses on wide gaps. Their differences between two substrates under one metal beat predicting none, though for electrons only narrowly without the gaps of over 5 eV, but those between two metals on one substrate didn't: they were 0.44 eV off against 0.38, though 70% of those measured at 0.2 eV or more had the right sign. The works were compared with those of 62 pairs, mostly from liquid drops on ceramics or glass and then raised by 28% (the median by which the solid metals' calculated surface energies exceed their liquids' measured surface tensions), and were 0.76 J/m² too high on average, most of all on nitrides, SiC and diamond, and their differences were worse than predicting none (1.04 against 0.54 J/m²). The dipole is unchecked. Where two metals' barriers were calculated to differ by 0.65 eV or more, the measured difference was typically a third of that, so a ranking of metals is the calculation's, and may not hold in real contacts. The 25 electron barriers that were calculated at 0.6 eV or less, with 1.5 eV or more for holes, were 0.5 eV too low on average. About a fifth of the library was added after this comparison: most of its magnets, ordered alloys and semimetals, every crystal of over 24 atoms, and those with Pr, Nd or a noble gas. Eleven electron barriers with those metals, seven of them Cr's, were then 0.77 eV off, or 0.43 without Cr on BN, which was 2.2 eV too low. Three more were stopped unfinished.", "properties": {"electron barrier": {"bar": "missed, with an error in a change of substrate of 0.63 eV, against a bar of 0.40 and 1.31 for predicting no change", "least_change_taken_as_resolved": "0.65 eV"}, "hole barrier": {"bar": "missed, with an error in a change of substrate of 0.80 eV, against a bar of 0.40 and 1.71 for predicting no change", "least_change_taken_as_resolved": "0.8 eV"}}, "failed": {"a barrier's change between two metals on one substrate": "an error of 0.44 eV, against a bar of 0.40 and 0.38 for predicting no change", "work of separation": "an error in a change of 1.04 J/m², against a bar of 0.45 and 0.54 for predicting no change"}}, "known_limit": "Against measurements of liquid metals on crystals with a gap, this method's works of separation did worse than predicting no change. They are those of ideal, clean faces, and can be many times the measured ones, above all on diamond, SiC and nitrides.", "warnings": ["Nothing tests how far the two crystals would react in time, or whether this interface could be grown. Other faces, endings or oxygen contents can give very different values."], "caution": "Some of these results are doubtful; see the notes after them.", "substrate": {"formula": "CsAu", "space_group": "Pm-3m", "lattice_lengths_A": [4.21, 4.21, 4.21], "face": "(110)", "cells_in_the_ending": 1, "outer_planes_before_relaxing": "CsAu, CsAu at 3.0 Å", "on_the_relaxed_bare_face": "each element's outermost atom lies at a depth of 0.0 Å for Cs and 0.2 Å for Au", "hse06_gap_eV": 1.07, "r2scan_rvv10_gap_without_spin_orbit_coupling_eV": 1.21, "spin_orbit_coupling_included": true, "bare_ionisation_energy_eV": 3.42, "bare_electron_affinity_eV": 2.35}, "film": {"formula": "Ti2AlN", "space_group": "P6_3/mmc", "lattice_lengths_A": [2.975, 2.975, 13.605], "face": "(0001)", "cells_in_the_ending": 1, "outer_planes_before_relaxing": "Ti, N at 1.2 Å, Ti at 2.3 Å", "on_the_relaxed_bare_face": "each element's outermost atom lies at a depth of 0.0 Å for Ti, 1.1 Å for N and 4.5 Å for Al", "note": "The lattice lengths are the unstrained crystal's, and the bare levels the strained film's.", "bare_work_function_eV": 4.9}, "fit": "16 cells of Ti₂AlN(0001) on 5 of CsAu(110), with [11-20] along [1-10], in 125.3 Å² and 208 atoms; the film is strained by +2.1% and +0.1% in the plane and −0.5% along its normal", "values": {"electron_barrier_eV": -0.18, "hole_barrier_eV": 1.25, "work_of_separation_J_per_m2": 1.55, "shortest_distance_across_A": 2.62, "interface_dipole_eV": 2.73}, "standard_errors": {"electron_barrier_eV": 0.2, "hole_barrier_eV": 0.2, "interface_dipole_eV": 0.2}, "definitions": {"electron_barrier_eV": "The substrate's conduction edge less the Fermi level.", "hole_barrier_eV": "The Fermi level less the substrate's valence edge.", "work_of_separation_J_per_m2": "The energy to part the interface into two relaxed slabs, with the film still strained.", "shortest_distance_across_A": "The shortest distance between an atom of the substrate and one of the film.", "interface_dipole_eV": "How far joining raises the film's levels against the substrate's, from where a common vacuum level puts them.", "standard_errors": "Rough allowances for tied endings, a field in a slab, charge in r²SCAN's bands or a semimetal's gap on the k-mesh. They aren't statistical, and leave out the method's own error."}, "search": ["the learned potential PET-MAD, with D3's dispersion, relaxed 32 placings of 2 pairs of endings, and has a work of separation of 1.84 J/m² for this one", "CsAu ends, before relaxing and in one cell of its face, in CsAu, CsAu at 3.0 Å", "Ti₂AlN ends, before relaxing and in one cell of its face, in Ti, N at 1.2 Å, Ti at 2.3 Å"], "other_endings": ["in the same DFT with Ti₂AlN ending in Al, Ti at 2.2 Å, which ranks 0.48 J/m² behind: electron barrier −0.16 eV, hole barrier 1.23 eV, dipole +1.86 eV and work of separation 1.06 J/m², with a bare work function of 4.05 eV for Ti₂AlN and Al–Au nearest across (its joined cell's furthest atom, of Au, moved 1.53 Å; less sure, for charge in r²SCAN's own bands, a negative barrier and a rearranged joined cell)"], "bonding": "shortest distance across 2.62 Å (Ti–Au, the film's atom first); contacts within 1.17 times their covalent radii and 0.7 Å of both atoms' shortest: Ti–Au 12.0 per nm² at 2.62–2.87 Å, Ti–Cs 2.4 per nm² at 3.51–3.54 Å", "structure": {"cell_A": [[0.0, 5.953, 0.0], [-21.049, 0.0, 0.0], [0.0, 0.0, 50.4]], "symbols": "Cs Au Cs Au Cs Au Cs Au Cs Au Cs Au Cs Au Cs Au Cs Au Cs Au Cs Au Cs Au Cs Au Cs Au Cs Au Cs Au Cs Au Cs Au Cs Au Cs Au Cs Au Cs Au Cs Au Cs Au Cs Au Cs Au Cs Au Cs Au Cs Au Cs Au Cs Au Cs Au Cs Au Cs Au Cs Au Cs Au Cs Au Cs Au Cs Au Cs Au Al Ti N Ti Al Ti N Ti Al Ti N Ti Al Ti N Ti Al Ti N Ti Al Ti N Ti Al Ti N Ti Al Ti N Ti Al Ti N Ti Al Ti N Ti Al Ti N Ti Al Ti N Ti Al Ti N Ti Al Ti N Ti Al Ti N Ti Al Ti N Ti Al Ti N Ti Al Ti N Ti Al Ti N Ti Al Ti N Ti Al Ti N Ti Al Ti N Ti Al Ti N Ti Al Ti N Ti Al Ti N Ti Al Ti N Ti Al Ti N Ti Al Ti N Ti Al Ti N Ti Al Ti N Ti Al Ti N Ti Al Ti N Ti", "substrate_atoms": 80, "positions_from_the_learned_potential_A": [[-16.84, 2.98, 7.54], [-14.74, 0.0, 7.73], [-16.84, 0.0, 10.6], [-14.74, 2.98, 10.5], [-16.84, 2.98, 13.52], [-14.73, 0.0, 13.52], [-16.84, 0.0, 16.5], [-14.73, 2.98, 16.5], [-16.84, 2.98, 19.47], [-14.73, 0.0, 19.47], [-16.84, 0.0, 22.45], [-14.73, 2.98, 22.45], [-16.83, 2.92, 25.46], [-14.74, 5.82, 25.31], [-16.81, 5.82, 28.14], [-14.5, 2.17, 29.59], [-12.63, 2.98, 7.54], [-10.53, 0.0, 7.73], [-12.63, 0.0, 10.6], [-10.53, 2.98, 10.5], [-12.63, 2.98, 13.52], [-10.52, 0.0, 13.52], [-12.63, 0.0, 16.5], [-10.52, 2.98, 16.5], [-12.63, 2.98, 19.47], [-10.52, 0.0, 19.47], [-12.63, 0.0, 22.45], [-10.52, 2.98, 22.45], [-12.64, 2.75, 25.34], [-10.57, 5.84, 25.33], [-12.68, 5.32, 28.15], [-11.12, 2.18, 29.55], [-8.42, 2.98, 7.54], [-6.32, 0.0, 7.73], [-8.42, 0.0, 10.6], [-6.32, 2.98, 10.5], [-8.42, 2.98, 13.52], [-6.31, 0.0, 13.52], [-8.42, 0.0, 16.5], [-6.31, 2.98, 16.5], [-8.42, 2.98, 19.47], [-6.31, 0.0, 19.47], [-8.42, 0.0, 22.45], [-6.31, 2.98, 22.45], [-8.43, 3.01, 25.43], [-6.29, 0.11, 25.4], [-8.46, 0.14, 28.15], [-6.62, 3.39, 29.58], [-4.21, 2.98, 7.54], [-2.11, 0.0, 7.73], [-4.21, 0.0, 10.6], [-2.11, 2.98, 10.5], [-4.21, 2.98, 13.52], [-2.1, 0.0, 13.52], [-4.21, 0.0, 16.5], [-2.1, 2.98, 16.5], [-4.21, 2.98, 19.47], [-2.1, 0.0, 19.47], [-4.21, 0.0, 22.45], [-2.1, 2.98, 22.45], [-4.19, 3.15, 25.46], [-2.08, 0.19, 25.41], [-4.15, 0.28, 28.24], [-1.49, 3.44, 29.58], [-21.05, 2.98, 7.54], [-18.95, 0.0, 7.73], [-0.0, 0.0, 10.6], [-18.95, 2.98, 10.5], [0.0, 2.98, 13.52], [-18.94, 0.0, 13.52], [0.0, 0.0, 16.5], [-18.94, 2.98, 16.5], [0.0, 2.98, 19.47], [-18.94, 0.0, 19.47], [0.0, 0.0, 22.45], [-18.94, 2.98, 22.45], [-21.04, 3.15, 25.4], [-18.93, 0.06, 25.33], [-20.94, 0.35, 28.17], [-19.07, 3.38, 29.53], [-17.2, 0.53, 42.86], [-18.1, 2.02, 40.64], [-18.98, 0.53, 39.47], [-17.23, 0.53, 38.33], [-18.11, 2.02, 36.13], [-17.23, 0.54, 33.91], [-18.99, 0.53, 32.8], [-18.1, 1.99, 31.63], [-14.56, 4.99, 42.86], [-15.47, 0.53, 40.64], [-16.35, 5.0, 39.47], [-14.59, 5.0, 38.33], [-15.48, 0.54, 36.13], [-14.59, 5.01, 33.92], [-16.35, 5.01, 32.81], [-15.47, 0.52, 31.64], [-17.2, 3.51, 42.86], [-18.1, 5.0, 40.64], [-18.98, 3.51, 39.47], [-17.23, 3.51, 38.33], [-18.11, 5.0, 36.13], [-17.23, 3.51, 33.91], [-18.98, 3.5, 32.81], [-18.12, 5.0, 31.63], [-14.56, 2.02, 42.86], [-15.47, 3.51, 40.64], [-16.35, 2.02, 39.47], [-14.59, 2.02, 38.33], [-15.48, 3.51, 36.13], [-14.6, 2.03, 33.9], [-16.34, 2.03, 32.78], [-15.48, 3.56, 31.64], [-11.93, 0.53, 42.86], [-12.83, 2.02, 40.64], [-13.71, 0.53, 39.47], [-11.96, 0.53, 38.33], [-12.85, 2.02, 36.13], [-11.96, 0.54, 33.93], [-13.71, 0.54, 32.8], [-12.81, 2.03, 31.67], [-9.3, 4.99, 42.86], [-10.2, 0.53, 40.64], [-11.08, 5.0, 39.47], [-9.33, 5.0, 38.33], [-10.22, 0.54, 36.13], [-9.33, 5.0, 33.92], [-11.09, 5.01, 32.81], [-10.22, 0.53, 31.63], [-11.93, 3.51, 42.86], [-12.83, 5.0, 40.64], [-13.71, 3.51, 39.47], [-11.96, 3.51, 38.33], [-12.85, 5.0, 36.13], [-11.96, 3.52, 33.92], [-13.72, 3.53, 32.79], [-12.84, 5.01, 31.67], [-9.3, 2.02, 42.86], [-10.2, 3.51, 40.64], [-11.08, 2.02, 39.47], [-9.33, 2.02, 38.33], [-10.22, 3.51, 36.13], [-9.33, 2.03, 33.91], [-11.07, 2.03, 32.81], [-10.19, 3.55, 31.63], [-6.67, 0.53, 42.86], [-7.57, 2.02, 40.64], [-8.45, 0.53, 39.47], [-6.7, 0.53, 38.33], [-7.58, 2.02, 36.13], [-6.7, 0.53, 33.93], [-8.45, 0.53, 32.82], [-7.58, 1.99, 31.66], [-4.04, 4.99, 42.86], [-4.94, 0.53, 40.64], [-5.82, 5.0, 39.47], [-4.07, 5.0, 38.33], [-4.95, 0.54, 36.13], [-4.07, 4.98, 33.92], [-5.81, 4.99, 32.8], [-4.96, 0.52, 31.66], [-6.67, 3.51, 42.86], [-7.57, 5.0, 40.64], [-8.45, 3.51, 39.47], [-6.7, 3.51, 38.33], [-7.58, 5.0, 36.13], [-6.7, 3.51, 33.9], [-8.44, 3.51, 32.79], [-7.58, 5.01, 31.65], [-4.04, 2.02, 42.86], [-4.94, 3.51, 40.64], [-5.82, 2.02, 39.47], [-4.07, 2.02, 38.33], [-4.95, 3.51, 36.13], [-4.07, 2.02, 33.92], [-5.82, 2.01, 32.8], [-4.9, 3.5, 31.64], [-1.41, 0.53, 42.86], [-2.31, 2.02, 40.64], [-3.19, 0.53, 39.47], [-1.44, 0.53, 38.33], [-2.32, 2.02, 36.13], [-1.44, 0.53, 33.92], [-3.21, 0.52, 32.83], [-2.34, 1.97, 31.64], [-19.83, 4.99, 42.86], [-20.73, 0.53, 40.64], [-0.56, 5.0, 39.47], [-19.86, 5.0, 38.33], [-20.74, 0.54, 36.13], [-19.86, 4.99, 33.92], [-0.56, 5.0, 32.8], [-20.74, 0.52, 31.67], [-1.41, 3.51, 42.86], [-2.31, 5.0, 40.64], [-3.19, 3.51, 39.47], [-1.44, 3.51, 38.33], [-2.32, 5.0, 36.13], [-1.44, 3.5, 33.9], [-3.19, 3.5, 32.8], [-2.33, 5.02, 31.64], [-19.83, 2.02, 42.86], [-20.73, 3.51, 40.64], [-0.56, 2.02, 39.47], [-19.86, 2.02, 38.33], [-20.74, 3.51, 36.13], [-19.86, 2.02, 33.92], [-0.56, 2.01, 32.79], [-20.72, 3.5, 31.66]], "relaxed_positions_A": [[-16.84, 2.98, 7.54], [-14.74, 0.0, 7.73], [-16.84, 0.0, 10.6], [-14.74, 2.98, 10.5], [-16.84, 2.98, 13.52], [-14.73, 0.0, 13.52], [-16.84, 0.0, 16.5], [-14.73, 2.98, 16.5], [-16.84, 2.98, 19.47], [-14.73, 0.0, 19.47], [-16.84, 0.0, 22.45], [-14.73, 2.98, 22.45], [-16.84, 2.94, 25.42], [-14.73, 5.83, 25.31], [-16.83, 5.89, 28.21], [-14.4, 2.2, 29.59], [-12.63, 2.98, 7.54], [-10.53, 0.0, 7.73], [-12.63, 0.0, 10.6], [-10.53, 2.98, 10.5], [-12.63, 2.98, 13.52], [-10.52, 0.0, 13.52], [-12.63, 0.0, 16.5], [-10.52, 2.98, 16.5], [-12.63, 2.98, 19.47], [-10.52, 0.0, 19.47], [-12.63, 0.0, 22.45], [-10.52, 2.98, 22.45], [-12.64, 2.78, 25.36], [-10.55, 5.85, 25.32], [-12.67, 5.31, 28.19], [-11.17, 2.19, 29.59], [-8.42, 2.98, 7.54], [-6.32, 0.0, 7.73], [-8.42, 0.0, 10.6], [-6.32, 2.98, 10.5], [-8.42, 2.98, 13.52], [-6.31, 0.0, 13.52], [-8.42, 0.0, 16.5], [-6.31, 2.98, 16.5], [-8.42, 2.98, 19.47], [-6.31, 0.0, 19.47], [-8.42, 0.0, 22.45], [-6.31, 2.98, 22.45], [-8.41, 3.0, 25.41], [-6.29, 0.07, 25.35], [-8.47, 0.16, 28.21], [-6.61, 3.4, 29.62], [-4.21, 2.98, 7.54], [-2.11, 0.0, 7.73], [-4.21, 0.0, 10.6], [-2.11, 2.98, 10.5], [-4.21, 2.98, 13.52], [-2.1, 0.0, 13.52], [-4.21, 0.0, 16.5], [-2.1, 2.98, 16.5], [-4.21, 2.98, 19.47], [-2.1, 0.0, 19.47], [-4.21, 0.0, 22.45], [-2.1, 2.98, 22.45], [-4.2, 3.09, 25.43], [-2.1, 0.13, 25.35], [-4.15, 0.24, 28.29], [-1.45, 3.44, 29.61], [-21.05, 2.98, 7.54], [-18.95, 0.0, 7.73], [-0.0, 0.0, 10.6], [-18.95, 2.98, 10.5], [0.0, 2.98, 13.52], [-18.94, 0.0, 13.52], [0.0, 0.0, 16.5], [-18.94, 2.98, 16.5], [0.0, 2.98, 19.47], [-18.94, 0.0, 19.47], [0.0, 0.0, 22.45], [-18.94, 2.98, 22.45], [-21.04, 3.11, 25.4], [-18.93, 0.04, 25.3], [-20.93, 0.36, 28.21], [-19.07, 3.4, 29.57], [-17.21, 0.53, 42.91], [-18.11, 2.02, 40.69], [-18.99, 0.53, 39.53], [-17.24, 0.53, 38.39], [-18.12, 2.02, 36.19], [-17.23, 0.54, 33.94], [-18.98, 0.53, 32.81], [-18.11, 2.0, 31.65], [-14.58, 4.99, 42.91], [-15.48, 0.53, 40.69], [-16.36, 5.0, 39.53], [-14.6, 5.0, 38.39], [-15.49, 0.53, 36.19], [-14.6, 5.0, 33.95], [-16.36, 5.01, 32.8], [-15.47, 0.53, 31.66], [-17.21, 3.5, 42.91], [-18.11, 5.0, 40.69], [-18.99, 3.51, 39.53], [-17.24, 3.51, 38.39], [-18.12, 5.0, 36.19], [-17.23, 3.51, 33.94], [-18.98, 3.5, 32.82], [-18.12, 5.0, 31.66], [-14.58, 2.02, 42.91], [-15.48, 3.51, 40.69], [-16.36, 2.02, 39.53], [-14.6, 2.02, 38.39], [-15.49, 3.51, 36.19], [-14.6, 2.03, 33.94], [-16.35, 2.03, 32.77], [-15.47, 3.54, 31.65], [-11.94, 0.53, 42.91], [-12.84, 2.02, 40.69], [-13.72, 0.53, 39.53], [-11.97, 0.53, 38.39], [-12.86, 2.02, 36.19], [-11.97, 0.54, 33.96], [-13.72, 0.53, 32.8], [-12.82, 2.01, 31.67], [-9.31, 4.99, 42.91], [-10.21, 0.53, 40.69], [-11.09, 5.0, 39.53], [-9.34, 5.0, 38.39], [-10.23, 0.53, 36.19], [-9.33, 5.0, 33.95], [-11.09, 5.0, 32.81], [-10.22, 0.53, 31.66], [-11.94, 3.5, 42.91], [-12.84, 5.0, 40.69], [-13.72, 3.51, 39.53], [-11.97, 3.51, 38.39], [-12.86, 5.0, 36.19], [-11.97, 3.51, 33.96], [-13.72, 3.52, 32.79], [-12.84, 5.01, 31.71], [-9.31, 2.02, 42.91], [-10.21, 3.51, 40.69], [-11.09, 2.02, 39.53], [-9.34, 2.02, 38.39], [-10.23, 3.51, 36.19], [-9.33, 2.03, 33.94], [-11.08, 2.03, 32.83], [-10.2, 3.54, 31.66], [-6.68, 0.53, 42.91], [-7.58, 2.02, 40.69], [-8.46, 0.53, 39.53], [-6.71, 0.53, 38.39], [-7.59, 2.02, 36.19], [-6.71, 0.53, 33.96], [-8.46, 0.53, 32.81], [-7.57, 1.99, 31.66], [-4.05, 4.99, 42.91], [-4.95, 0.53, 40.69], [-5.83, 5.0, 39.53], [-4.08, 5.0, 38.39], [-4.96, 0.53, 36.19], [-4.07, 4.99, 33.96], [-5.82, 4.99, 32.8], [-4.95, 0.52, 31.71], [-6.68, 3.5, 42.91], [-7.58, 5.0, 40.69], [-8.46, 3.51, 39.53], [-6.71, 3.51, 38.39], [-7.59, 5.0, 36.19], [-6.71, 3.51, 33.95], [-8.45, 3.51, 32.78], [-7.58, 5.01, 31.67], [-4.05, 2.02, 42.91], [-4.95, 3.51, 40.69], [-5.83, 2.02, 39.53], [-4.08, 2.02, 38.39], [-4.96, 3.51, 36.19], [-4.08, 2.03, 33.96], [-5.83, 2.02, 32.79], [-4.92, 3.51, 31.66], [-1.42, 0.53, 42.91], [-2.32, 2.02, 40.69], [-3.2, 0.53, 39.53], [-1.45, 0.53, 38.39], [-2.33, 2.02, 36.19], [-1.44, 0.53, 33.96], [-3.21, 0.53, 32.83], [-2.33, 1.98, 31.66], [-19.84, 4.99, 42.91], [-20.74, 0.53, 40.69], [-0.57, 5.0, 39.53], [-19.87, 5.0, 38.39], [-20.75, 0.53, 36.19], [-19.86, 4.99, 33.96], [-0.57, 4.99, 32.8], [-20.74, 0.53, 31.71], [-1.42, 3.5, 42.91], [-2.32, 5.0, 40.69], [-3.2, 3.51, 39.53], [-1.45, 3.51, 38.39], [-2.33, 5.0, 36.19], [-1.44, 3.51, 33.94], [-3.19, 3.5, 32.79], [-2.33, 5.02, 31.66], [-19.84, 2.02, 42.91], [-20.74, 3.51, 40.69], [-0.57, 2.02, 39.53], [-19.87, 2.02, 38.39], [-20.75, 3.51, 36.19], [-19.86, 2.02, 33.95], [-0.57, 2.02, 32.79], [-20.72, 3.51, 31.64]], "largest_force_eV_per_A": 0.038}, "notes_on_the_results": {"warnings": ["The Fermi level has reached r²SCAN's own conduction band, whose carriers hold it back, so the barriers are less sure. The edges are read just behind the relaxed atoms.", "A negative barrier's size isn't reliable, since the edges were corrected after the charge had settled, and the k-mesh misses the band's extremum. It means that there is little or no barrier, and that the other is about the gap.", "The joined cell has rearranged, moving an atom of Au in CsAu by 1.6 Å, and another search could end elsewhere."]}, "run_times": ["structure search with the learned potential PET-MAD and D3 (208 atoms): 369 s on 16 vCPUs (AMD EPYC).", "r²SCAN+rVV10 potentials and edges of a bulk crystal in our DFT code (2 atoms): 4 s on 16 vCPUs (AMD EPYC).", "HSE06 band edges of a bulk crystal in our DFT code (2 atoms): 5 s on 16 vCPUs (AMD EPYC).", "r²SCAN+rVV10 relaxation of a slab in our DFT code, 2 runs (208 atoms): 1,350 to 1,611 s each on 60 vCPUs (AMD EPYC, Intel Xeon).", "r²SCAN+rVV10 single point of a slab in our DFT code, 2 runs (208 atoms): 595 to 636 s each on 60 vCPUs (Intel Xeon).", "r²SCAN+rVV10 relaxation of a slab in our DFT code, 3 runs (80 to 128 atoms): 55 to 322 s each on 16 vCPUs (AMD EPYC, Intel Xeon).", "r²SCAN+rVV10 single point of a slab in our DFT code, 3 runs (80 to 128 atoms): 101 to 194 s each on 16 vCPUs (AMD EPYC)."]}